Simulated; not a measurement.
{"series": "Pairs of an interstitial H with a defect on a site of Si in silicon, at the charge +1", "what_changes": "the partner", "about": "These values are gathered from the members' own records, and the series may have further members that aren't given here. A pair of members is compared in the methods that have both. The methods disagree on it if two put it in opposite orders, each by more than any stated margin, and it's otherwise too close to tell if one is within that margin. Signs are counted likewise. A percentage is null where the mean size is within the margin. Agreement between methods doesn't show that they're right.", "quantities": [{"quantity": "the relaxation volume with the Fermi level tied to the conduction band's edge, in Å³", "methods_and_checks": ["Plane-wave PAW DFT, from supercells' stresses, with each method on its own lattice. Against measurements, and as a share of their mean size, HSE06 missed the volumes of 12 dopants in Si, Ge, GaAs and diamond by 20% on average, the pressure shifts of 16 levels in Si, Ge, GaAs and InP by 19%, and the traceless dipoles of 6 defects in Si and diamond by 26%, with every clear sign right. Most of those levels' shifts are largely the band's own. No other host was checked, and so no oxide or nitride."], "members": [{"member": "Ag on a site of Si", "HSE06": 6.6, "DD-r²SCAN": 6.6, "r²SCAN": 6.4}, {"member": "Au on a site of Si", "HSE06": 3.8, "DD-r²SCAN": 3.7, "r²SCAN": 3.6}, {"member": "C on a site of Si", "HSE06": -12.8, "DD-r²SCAN": -12.6, "r²SCAN": -12.7}, {"member": "Pd on a site of Si", "HSE06": -1.9, "DD-r²SCAN": -1.6, "r²SCAN": -1.5}, {"member": "Pt on a site of Si", "HSE06": -1.9, "DD-r²SCAN": -1.6, "r²SCAN": -1.5}, {"member": "S on a site of Si", "HSE06": 2.2, "DD-r²SCAN": 2.5, "r²SCAN": 2.5}, {"member": "Se on a site of Si", "HSE06": 6.3, "DD-r²SCAN": 6.7, "r²SCAN": 6.8}, {"member": "Te on a site of Si", "HSE06": 12.9, "DD-r²SCAN": 13.5, "r²SCAN": 13.6}, {"member": "a vacancy of Si", "HSE06": -6.3, "DD-r²SCAN": -5.8, "r²SCAN": -6.0}], "agreement": {"margin": 0.7, "all methods": {"on_each_member's_sign": {"agree": 9, "disagree": 0}, "on_each_pair's_order": {"agree": 34, "disagree": 0, "too_close_to_tell": 2}}, "DD-r²SCAN against HSE06": {"on_each_member's_sign": {"agree": 9, "disagree": 0}, "on_each_pair's_order": {"agree": 34, "disagree": 0, "too_close_to_tell": 2}, "mean_difference": 0.278, "mean_absolute_difference_as_percent_of_the_mean_size": 4.9, "mean_absolute_difference_in_changes_between_members_as_percent_of_their_mean_size": 2.9}, "r²SCAN against HSE06": {"on_each_member's_sign": {"agree": 9, "disagree": 0}, "on_each_pair's_order": {"agree": 34, "disagree": 0, "too_close_to_tell": 2}, "mean_difference": 0.256, "mean_absolute_difference_as_percent_of_the_mean_size": 5.7, "mean_absolute_difference_in_changes_between_members_as_percent_of_their_mean_size": 3.9}}}]}